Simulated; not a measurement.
{"formula": "TiTa3In2C2", "space_group": "P3m1", "property": "Bader charges", "method": {"name": "r²SCAN, with Bader's analysis of the density", "program": "our DFT code", "known_error": "In our tests on over 100 crystals, our DFT code's and VASP's mean charges of an element differed by 0.01 e in the median, and by about 0.3 e at most, in perchlorates, where our DFT code's match a calculation with all the electrons."}, "notes": ["Sites are numbered by element in the order of the structure's list, and are given only where an element's atoms differ by 0.05 e or more.", "A Bader charge is not an oxidation state: in a salt it's usually smaller, and in an alloy it also counts how the atoms share the space.", "Our own script averages the atoms' charges, and gives any maximum of the density on a bond between two like atoms of a non-metal or metalloid to those atoms.", "Electrons between the atoms, as in an electride, count as an atom's unless the density has a maximum there.", "The values leave out spin–orbit coupling."], "structure": {"cell": {"a": 3.132, "c": 14.441}, "sites": [["Ti", "1a", 0, 0, 0], ["Ta", "1a", 0, 0, 0.3339], ["Ta", "1b", "1/3", "2/3", 0.5022], ["Ta", "1b", "1/3", "2/3", 0.8372], ["In", "1a", 0, 0, 0.6696], ["In", "1b", "1/3", "2/3", 0.1654], ["C", "1c", "2/3", "1/3", 0.4177], ["C", "1c", "2/3", "1/3", 0.9233]], "relaxed_in": "r²SCAN", "starting_structure": "a guess, made by putting other elements into a structure that a learned potential had relaxed, and scaling its cell"}, "values": {"mean_charges_e": {"Ti": 1.48, "Ta": 1.24, "In": -0.56, "C": -2.04}, "charges_of_unlike_sites_e": {"In1": -0.48, "In2": -0.64}, "mean_basin_volumes_Å3": {"Ti": 10.1, "Ta": 14.6, "In": 22.6, "C": 11.7}}, "ground_state": {"method": "r²SCAN", "program": "our DFT code", "energy_above_hull_meV_per_atom": 27, "magnetic_order": "none"}, "run_times": {"this_property": ["Our DFT code, r²SCAN single point with Bader charges (8 atoms, 972 k-points): 36 s on 4 vCPUs (AMD EPYC)."]}}